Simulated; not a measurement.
{"formula": "La2SiO4Te", "space_group": "Pbcm", "property": "dielectric response", "method": {"name": "r²SCAN perturbation theory, at 0 K", "program": "dft", "known_error": "In our tests against measurements, in r²SCAN, electronic permittivities of main-group and closed-shell compounds were typically 4% too high (65 crystals), and static ones from 20 to 40 were 16% off (20, mostly measured at room temperature)."}, "notes": ["The indices and the reflectance, at normal incidence, hold well below the gap and above the vibrations, and the polarisability is by Clausius and Mossotti's relation. A single permittivity is a mean over directions, and the single index and the reflectance follow from the mean electronic permittivity. The principal indices are listed lowest first, and the birefringence is their spread.", "Tensors have x along a and y in the plane of a and b, and a Born tensor is that of the atom at its site's listed position, with a row for each direction of the field. An element's sites are numbered in the structure's order.", "The listed frequencies are harmonic, at Γ and transverse, with each degenerate set given once. Stability away from Γ wasn't calculated.", "The values leave out spin–orbit coupling.", "The remaining notes are on the crystal's structure and ground state.", "The gap in r²SCAN is typically 20 to 30% too narrow, by our tests."], "structure": {"cell": {"a": 6.433, "b": 7.373, "c": 11.386}, "sites": [["La", "4c", 0.1114, 0.25, 0], ["La", "4d", 0.3895, 0.5423, 0.25], ["Si", "4c", 0.6131, 0.25, 0], ["O", "8e", 0.2351, 0.5814, 0.0358], ["O", "8e", 0.4547, 0.2273, 0.613], ["Te", "4d", 0.0986, 0.932, 0.25]], "relaxed_in": "r²SCAN", "starting_structure": "a guess, made by putting other elements into another crystal's structure, and relaxing or resizing it with learned potentials"}, "values": {"static_permittivity": 21.4, "electronic_permittivity": 5.53, "ionic_permittivity": 15.9, "refractive_index": 2.35, "principal_refractive_indices": [2.334, 2.358, 2.363], "birefringence": 0.029, "reflectance_below_the_gap": 0.163, "electronic_polarisability_Å3_per_formula_unit": 19.4, "static_permittivity_tensor": [[16.1, 0, 0], [0, 24.2, 0], [0, 0, 24.0]], "electronic_permittivity_tensor": [[5.56, 0, 0], [0, 5.58, 0], [0, 0, 5.45]], "born_charges_e": [{"site": "La1", "mean": 4.42, "tensor": [[4.22, 0, 0], [0, 4.44, -0.11], [0, 0, 4.61]]}, {"site": "La2", "mean": 4.26, "tensor": [[4.72, -0.33, 0], [-0.3, 4.13, 0], [0, 0, 3.93]]}, {"site": "Si", "mean": 3.39, "tensor": [[3.77, 0, 0], [0, 2.67, 0.03], [0, -0.14, 3.73]]}, {"site": "O1", "mean": -2.41, "tensor": [[-2.26, -0.35, -0.11], [-0.36, -2.52, 0.15], [-0.11, 0.17, -2.46]]}, {"site": "O2", "mean": -2.49, "tensor": [[-2.83, -0.29, -0.01], [-0.12, -2.0, 0.15], [-0.03, 0.05, -2.63]]}, {"site": "Te", "mean": -2.28, "tensor": [[-2.53, 0.05, 0], [-0.06, -2.21, 0], [0, 0, -2.11]]}], "infrared_active_frequencies_cm-1": [48, 57, 91, 98, 102, 104, 113, 119, 119, 136, 136, 163, 173, 176, 223, 228, 251, 251, 257, 274, 321, 324, 367, 419, 436, 496, 508, 510, 530, 798, 811, 827, 895, 902, 931], "permittivity_that_each_adds": [1.95, 3.44, 0.06, 0.02, 0.16, 2.08, 0.0, 0.15, 0.2, 0.05, 1.23, 0.06, 0.01, 2.05, 1.3, 1.48, 0.11, 0.28, 0.07, 0.05, 0.04, 0.0, 0.0, 0.13, 0.16, 0.0, 0.14, 0.17, 0.01, 0.11, 0.01, 0.11, 0.07, 0.17, 0.03], "other_optical_frequencies_cm-1": [57, 65, 66, 83, 84, 94, 95, 96, 97, 98, 99, 105, 111, 117, 125, 126, 135, 137, 139, 159, 169, 188, 195, 201, 212, 219, 224, 224, 248, 250, 263, 272, 272, 280, 295, 341, 345, 347, 428, 447, 449, 452, 471, 504, 531, 532, 533, 556, 804, 810, 810, 813, 825, 887, 897, 898, 898, 902], "highest_polar_longitudinal_frequency_cm-1": 947}, "ground_state": {"method": "r²SCAN", "program": "dft", "energy_above_hull_meV_per_atom": 0, "magnetic_order": "none"}, "notes_on_the_results": {"notes": ["Of the 15.9 that the ions add to the mean permittivity, 3.44 comes from the vibration at 57 cm⁻¹ (kinetic energy 53% Te and 46% La), 2.08 from that at 104 cm⁻¹ (62% Te and 36% La) and 2.05 from that at 176 cm⁻¹ (49% O, 26% Si and 23% La). The lowest vibration that adds 0.1 or more is at 48 cm⁻¹ (88% La), and adds 1.95. The polar vibrations' mean frequency, weighted by what each adds and taken over inverse squares, is 82 cm⁻¹.", "The lowest optical vibration's kinetic energy is 88% La, and the highest one's 52% O and 47% Si.", "The structure's symmetry forbids piezoelectricity."]}, "run_times": {"this_property": ["r²SCAN DFPT Γ-point phonons, permittivity and Born charges with their ground state (32 atoms, 36 k-points, further k-points of its own for the field's response): 4.2 min on 16 vCPUs (Intel Xeon)."]}}